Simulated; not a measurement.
{"film": "amorphous InGaZnO₄", "defect": "one added F", "series": "Added F atoms in amorphous InGaZnO₄, from site to site", "method": "Plane-wave PAW DFT in our DFT code, at the one k-point (¼, ¼, ¼) and at the film's own fixed lattice. r²SCAN found the structures, with the middle of a smooth cutoff at 330 eV in the searches and then at 540 eV. HSE06, DD-PBE0 and HISS are single points at those structures, at 510 eV. DD-PBE0 has 1/ε∞ = 0.276 of exact exchange, by the film's calculated ε∞, and HISS is a double range-separated hybrid. An even number of electrons was relaxed without spin, and then tested for a lower magnetic state in r²SCAN, but not in the hybrids. \"HSE06, relaxed\" is no single point, but has each structure converged again in HSE06. At each charge DFT relaxed starting structures about the site. Where a first round of those gave a form of the wanted sort, with an even number of electrons, a learned potential proposed more. The lowest form of that sort was taken, which needn't be the lowest in the cell. Where hops were searched, it then settled, step by step, into any lower minimum that it reaches with its charge kept, either over less than 0.2 eV or, if that minimum is no hop away, by a way no higher than its lowest hop. The film wasn't annealed about it. Only the ion F⁻ was searched, between the film's atoms or in the place of an O that it pushes out. The first starts lay within about 3.5 Å of the chosen O, and were followed wherever they relaxed to. A hop moves the defect by over 1.5 Å, or changes which anions are bonded to each other. It keeps its charge all the way, and in r²SCAN has a barrier back of at least 0.15 eV. Ways on which the charge leaves for a band weren't aimed at, and don't count. A move of under 2.5 Å counts only if the ion both loses a metal and gains one. Changing places with an O was hardly searched. A hop may only cross the void that it's in, and leaving that can take several times as much, so the lowest doesn't show how mobile it is. A hop's barrier is r²SCAN's highest saddle over the start, with no zero-point energy or correction for images. Where it has several, those within 0.1 eV of that one were tested too, and some lower ones, as where its prefactor is large. Its rate adds the waiting time over any of them that lengthens the wait by a quarter or more in some method. An untested one may still be the slowest. A rate is along that one way, and counts no time in any minimum but the start. A hop's end may fall further. A single hop may be undone, so these aren't the activation energies of diffusion. Climbing-image nudged elastic bands (NEBs) ran towards the likeliest neighbouring minima. A saddle was sought at each hump, and any that converged was relaxed down both sides, until saddles, or NEBs with no hump, joined the two ends, or a few rounds had run. The lowest hops found are given, with each sort of end in turn. Rates are from harmonic transition-state theory with quantum modes and no thermal expansion, times Skodje and Truhlar's tunnelling factor for a parabolic barrier. A prefactor is one saddle's rate divided by exp(−barrier/kT), so it includes the zero-point energy, which the barrier leaves out. Every method's rate has r²SCAN's prefactor, in which any other mode within 15 cm⁻¹ of zero counts as 15. The modes are the whole cell's, at the lower cutoff. Structures and charges are r²SCAN's. A way that was still unjoined after a few rounds of NEBs was dropped, unless those put it under every joined hop, in which case more were run. In, Ga and Zn count as bonded to O, F or N within 2.65, 2.35 and 2.5 Å, and to Cl within 0.35 more. Two anions are bonded within 2.1 Å, or 2.3 with Cl. A metal's count of O leaves out an added O₂. Its bond to O is broken or made if it passes that length by 0.15 Å on both sides.", "film's_making": "The film is modelled by 8 cubic, periodic and stoichiometric cells of 168 atoms, with no surface and no hydrogen of their own. A learned potential cooled each from a melt, at 10 K/ps from 1,900 to 700 K, at no pressure. r²SCAN relaxed the cells to zero pressure, though a cube keeps a shear stress of about 1 GPa, and aged them: it put a vacancy (neutral, and +2) or a proton at each O, or a hydride beside each metal atom, relaxed, undid that and relaxed again, and kept any form that was over 0.04 eV lower with no O–O or metal–metal bond. A wider search can still find lower ones. A sputtered or ALD film isn't made so, and its structure may differ.", "known_errors": "At 14 sites of seven such defects in two compositions, r²SCAN's search was repeated with about twice the starts and paths. Two, of F and Cl in an O's place, found lower starts and hadn't ended. Of the others' 14 lowest barriers, eight stayed within 0.05 eV, and six fell, by 3 to 23%, so a lower hop is often missed. Converged again in cells four times as large, in r²SCAN at the lower cutoff, 13 barriers moved by 0.06 eV (root mean square; 4% of their mean), and one of them by about 20%. Another, which moves 26 atoms, didn't converge there. At the same structures, 94 r²SCAN barriers, none of them O₂'s, differed in VASP by 0.05 eV (root mean square; 4% of their mean), and the oxide ion's by 9%. Against the RPA at the same structures, 131 barriers of F, Cl, N₂ and the oxide ion differed by 8% in r²SCAN, 4% in HSE06, 5% in DD-PBE0 and 14% in HISS (root mean squares, over their mean of 1.3 eV). These defects' prefactors weren't tested, and nor was the harmonic approximation.", "lab_check": "We know of no measured barrier or rate that is surely this defect's, so these values are unchecked.", "cell": {"atoms": "In24 Ga24 Zn24 O96", "side_Å": 12.75, "film's_density_g/cm³": 5.84}, "site": "cell 6, site 119, an O that was chosen at random, apart from its cell's others", "charges": [{"charge": "−1", "start": {"it_is": "a fluoride ion", "its_anions": [{"atom": "F", "its_metals_(and_how_many_O_each_has)": "Ga at 1.88 Å (5 O), In at 2.49 Å (6 O), In at 2.56 Å (6 O)", "Bader_charge_e": -0.81}]}, "search": "21 relaxations at neighbouring places, 25 NEBs and 23 saddles, some of which may be the same", "hops": [{"hop": "F moves to another place", "its_move_Å": 2.98, "its_metals": {"kept": "none", "lost": "In2Ga", "gained": "GaZn2"}, "saddles_on_the_way": 2, "film's_change": {"furthest_move": "F by 2.98 Å", "move_over_0.5_Å": "1 F, 3 O, 3 Zn and 1 Ga", "bonds_broken": "1 In–O, 2 Ga–O and 3 Zn–O", "bonds_made": "1 Ga–O and 2 Zn–O"}, "saddle": {"its_unstable_mode_moves_most": "O", "its_anions": [{"atom": "F", "its_metals_(and_how_many_O_each_has)": "Zn at 1.93 Å (3 O), Zn at 2.06 Å (4 O)", "Bader_charge_e": -0.8}], "moving_O's_metals": "Ga at 1.82 Å (4 O), Zn at 1.91 Å (5 O), Zn at 1.95 Å (3 O)", "atoms_within_3.5_Å_of_the_moving_O_xyz": "O 0.00 0.00 0.00; Ga -0.66 1.06 -1.32; Zn 0.47 -1.54 1.03; Zn 1.61 1.10 0.02; O 0.71 2.27 -1.24; O -0.61 -0.32 -2.60; O -0.09 -0.34 2.81; Ga 0.81 -1.54 -2.24; F 2.86 -0.36 -0.26; O 0.70 -2.79 -0.92; O -1.17 -2.59 1.13; O -2.31 1.74 -1.02; Ga -1.69 0.52 2.66; O 2.38 1.51 1.72; O 2.18 -1.44 2.02; O -3.10 -1.07 -0.95; Zn -2.90 -1.77 0.81", "imaginary_wavenumber_cm⁻¹": 93}, "end": {"it_is": "a fluoride ion", "its_anions": [{"atom": "F", "its_metals_(and_how_many_O_each_has)": "Zn at 2.01 Å (3 O), Ga at 2.02 Å (4 O), Zn at 2.12 Å (4 O)", "Bader_charge_e": -0.8}]}, "end_over_the_start_eV": {"r²SCAN": 0.58, "HSE06": 0.59, "DD-PBE0": 0.6, "HISS": 0.62, "HSE06, relaxed": 0.63}, "barrier_eV": {"r²SCAN": 1.42, "HSE06": 1.37, "DD-PBE0": 1.35, "HISS": 1.28, "HSE06, relaxed": 1.4}, "barrier's_range_across_methods": {"eV": 0.14, "percent_of_their_mean": 10}, "zero-point_change_eV": 0.04, "rates": {"100 °C": {"prefactor_THz": 0.62, "log10_of_the_rate_per_second": {"r²SCAN": -7.3, "HSE06": -6.7, "DD-PBE0": -6.4, "HISS": -5.4, "HSE06, relaxed": -7.1}, "range_in_decades": 1.9}, "250 °C": {"prefactor_THz": 0.81, "log10_of_the_rate_per_second": {"r²SCAN": -1.7, "HSE06": -1.3, "DD-PBE0": -1.1, "HISS": -0.4, "HSE06, relaxed": -1.6}, "range_in_decades": 1.4}, "400 °C": {"prefactor_THz": 0.91, "log10_of_the_rate_per_second": {"r²SCAN": 1.4, "HSE06": 1.7, "DD-PBE0": 1.8, "HISS": 2.4, "HSE06, relaxed": 1.5}, "range_in_decades": 1.0}}}, {"hop": "F moves to another place", "its_move_Å": 3.61, "its_metals": {"kept": "none", "lost": "In2Ga", "gained": "GaZn"}, "saddles_on_the_way": 1, "film's_change": {"furthest_move": "F by 3.61 Å", "move_over_0.5_Å": "1 F and 1 O", "bonds_broken": "1 In–O and 1 Zn–O"}, "saddle": {"its_unstable_mode_moves_most": "F", "its_anions": [{"atom": "F", "its_metals_(and_how_many_O_each_has)": "Zn at 2.24 Å (5 O), In at 2.26 Å (5 O), Ga at 2.32 Å (4 O)", "Bader_charge_e": -0.82}], "atoms_within_3.5_Å_of_the_moving_F_xyz": "F 0.00 0.00 0.00; Zn -2.09 -0.61 -0.52; In 1.62 0.97 1.24; O -0.70 -1.13 -1.90; Ga 0.18 -2.16 0.83; O 0.75 -0.83 2.07; O 1.77 1.53 -0.86; Ga -0.02 2.42 -0.74; O -1.58 -1.84 1.15; O 0.08 2.45 1.10; In 1.22 0.02 -2.43; Zn -1.56 -0.29 2.41; O -2.70 0.67 0.97; O -0.53 1.65 -2.38", "imaginary_wavenumber_cm⁻¹": 169}, "end": {"it_is": "a fluoride ion", "its_anions": [{"atom": "F", "its_metals_(and_how_many_O_each_has)": "Ga at 1.93 Å (5 O), Zn at 1.99 Å (4 O)", "Bader_charge_e": -0.81}]}, "end_over_the_start_eV": {"r²SCAN": 0.54, "HSE06": 0.55, "DD-PBE0": 0.55, "HISS": 0.6, "HSE06, relaxed": 0.58}, "barrier_eV": {"r²SCAN": 1.82, "HSE06": 1.82, "DD-PBE0": 1.83, "HISS": 1.9, "HSE06, relaxed": 1.84}, "barrier's_range_across_methods": {"eV": 0.08, "percent_of_their_mean": 4}, "zero-point_change_eV": 0.01, "rates": {"100 °C": {"prefactor_THz": 7.1, "log10_of_the_rate_per_second": {"r²SCAN": -11.8, "HSE06": -11.7, "DD-PBE0": -11.8, "HISS": -12.8, "HSE06, relaxed": -12.0}, "range_in_decades": 1.1}, "250 °C": {"prefactor_THz": 8.0, "log10_of_the_rate_per_second": {"r²SCAN": -4.7, "HSE06": -4.6, "DD-PBE0": -4.7, "HISS": -5.4, "HSE06, relaxed": -4.8}, "range_in_decades": 0.8}, "400 °C": {"prefactor_THz": 8.4, "log10_of_the_rate_per_second": {"r²SCAN": -0.7, "HSE06": -0.7, "DD-PBE0": -0.7, "HISS": -1.3, "HSE06, relaxed": -0.8}, "range_in_decades": 0.6}}}], "barriers_of_the_other_hops_that_were_found,_in_r²SCAN_at_the_lower_cutoff_eV": [2.01, 2.25, 2.42]}], "note_on_the_runs": "A run of rough relaxations has up to four, with the time of all and the steps of the longest.", "run_times": ["rough r²SCAN relaxations of a search, in our DFT code, 6 runs (169 atoms): 398 to 1,938 s each on 4 vCPUs (AMD EPYC, Intel Xeon).", "rough r²SCAN bands, with their saddles and descents, in our DFT code, 25 runs (169 atoms): 425 to 7,564 s each on 4 vCPUs (AMD EPYC, Intel Xeon).", "r²SCAN saddle search and single point, in our DFT code, 2 runs (169 atoms): 481 to 596 s each on 8 vCPUs (Intel Xeon).", "single points in HSE06, DD-PBE0, HISS, with the search for lower states, in our DFT code, 4 runs (169 atoms): 39 to 91 s each on one H100.", "HSE06 saddle search and single point, in our DFT code, 2 runs (169 atoms): 33 to 34 s each on one H100.", "r²SCAN relaxation and single point, in our DFT code, 2 runs (169 atoms): 373 to 535 s each on 8 vCPUs (Intel Xeon).", "HSE06 relaxation and single point, in our DFT code, 2 runs (169 atoms): 22 to 25 s each on one H100.", "the whole cell's rough r²SCAN force constants, by finite differences, in our DFT code, 3 runs (169 atoms): 216 to 292 s each on one H100."]}